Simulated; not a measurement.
{"formula": "ZnMn4Se8", "space_group": "F-43m", "property": "magnetocrystalline anisotropy and orbital moments", "method": {"name": "r²SCAN with spin–orbit coupling, by second variation with a local stand-in for r²SCAN's exchange–correlation kernel in the spins' response", "program": "dft", "known_error": "We haven't tested its orbital moments against measurements."}, "notes": ["Orbital moments are means over a site's atoms, within atomic spheres, in second variation, and positive where parallel to the atom's spin.", "The finest k-mesh has 125 points, with 158 empty bands and a smearing of 0.1 eV.", "An element's sites are numbered as they come in the structure.", "The remaining notes are on the crystal's structure and ground state.", "Without a U, r²SCAN can turn an insulating sulfide or selenide with moments into a metal, as r²SCAN did GaV₄S₈ in our tests, though most such metals had no gap in HSE06 either.", "r²SCAN can give a metal moments that are too large, or that the real one lacks, and can choose the wrong order."], "caution": "The crystal's structure or ground state is in some doubt; see the notes after the results.", "structure": {"cell": {"a": 10.438}, "sites": [["Zn", "4a", 0, 0, 0], ["Mn", "16e", 0.3809, 0.3809, 0.3809], ["Se", "16e", 0.1344, 0.1344, 0.1344], ["Se", "16e", 0.6201, 0.6201, 0.6201]], "relaxed_in": "r²SCAN", "starting_structure": "a guess, made by putting other elements into a known structure and scaling its cell"}, "values": {"anisotropy_constant_MJ_per_m3": null, "spin_magnetisation_T": 0.57, "orbital_moments_μB": {"spins along a": {"Mn": 0.02, "Se1": 0.007, "Se2": 0.014}}}, "ground_state": {"method": "r²SCAN", "program": "dft", "energy_above_hull_meV_per_atom": 22, "magnetic_order": "ferromagnetic"}, "notes_on_the_results": {"notes": ["Spin–orbit coupling is added to the collinear state by second variation. In r²SCAN the spin moments within atomic spheres are Mn 3.65, Se1 −0.09, Se2 −0.19 μB.", "The crystal and its order are cubic, so to second order in the coupling no direction is favoured. The fourth-order constant that is left isn't calculated. In a metal it is usually some hundredths of a MJ/m³, but can be much more where an atom has a large orbital moment.", "The remaining notes are on the crystal's structure and ground state.", "The Mn ions lie on a symmetry axis and, by a rough count from the net moment, may have their d level partly filled, and no run started from a Jahn–Teller distortion that alternates from ion to ion. So r²SCAN could have missed a gap that needs such a distortion, or an order of the orbitals or charges."]}, "run_times": {"this_property": ["r²SCAN single point with force-theorem magnetic anisotropy (13 atoms, 5×5×5 k-mesh, spin-polarised): 3.6 min on 4 vCPUs (Intel Xeon)."]}}